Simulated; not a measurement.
{"material": "Im-3m Fe(110) on I4₁/amd GdVO₄(100)", "family": "metals on semiconductors and insulators", "design": {"substrate": "GdVO4", "film": "Fe", "fit": 1}, "method": "One abrupt interface between two stoichiometric slabs in vacuum, at 0 K, with the film strained to the substrate. Indices are on the axes of each space group's standard setting. Each crystal was relaxed beforehand in r²SCAN+rVV10 in VASP. The learned potential PET-MAD ranked its faces and endings, and with D3 chose the arrangement, and but for magnetic metals and some other magnets set the film's thinning and inner displacements and each slab's far face, which DFT holds as they are. r²SCAN+rVV10 in our DFT code (PAW, 480 eV, dipole correction) relaxed up to 6 Å on each side of the interface, and the same atoms of each slab alone, for up to three pairs of endings. The values are those of the pair with the highest work of separation less the cost of its two cuts, which is the potential's less what the bare slabs gain in DFT. Band edges are those of the unstrained bulk crystals in HSE06, plus any spin–orbit shift from r²SCAN in VASP, lined up by the atoms' potentials in each slab's middle, and followed to the interface along any field there.", "check_against_measurements": {"summary": "The barriers were compared with published measurements on 249 pairs, whatever face was measured and with a pair's two barriers related by its measured gap, and were 0.45 eV off for electrons and 0.53 for holes (root mean square), with the largest misses on wide gaps. Their differences between two substrates under one metal beat predicting none, though for electrons only narrowly without the gaps of over 5 eV, but those between two metals on one substrate didn't: they were 0.44 eV off against 0.38, though 70% of those measured at 0.2 eV or more had the right sign. The works were compared with those of 62 pairs, mostly from liquid drops on ceramics or glass and then raised by 28% (the median by which the solid metals' calculated surface energies exceed their liquids' measured surface tensions), and were 0.76 J/m² too high on average, most of all on nitrides, SiC and diamond, and their differences were worse than predicting none (1.04 against 0.54 J/m²). The dipole is unchecked. Where two metals' barriers were calculated to differ by 0.65 eV or more, the measured difference was typically a third of that, so a ranking of metals is the calculation's, and may not hold in real contacts. The 25 electron barriers that were calculated at 0.6 eV or less, with 1.5 eV or more for holes, were 0.5 eV too low on average. About a fifth of the library was added after this comparison: most of its magnets, ordered alloys and semimetals, every crystal of over 24 atoms, and those with Pr, Nd or a noble gas. Eleven electron barriers with those metals, seven of them Cr's, were then 0.77 eV off, or 0.43 without Cr on BN, which was 2.2 eV too low. Three more were stopped unfinished.", "properties": {"electron barrier": {"bar": "missed, with an error in a change of substrate of 0.63 eV, against a bar of 0.40 and 1.31 for predicting no change", "least_change_taken_as_resolved": "0.65 eV"}, "hole barrier": {"bar": "missed, with an error in a change of substrate of 0.80 eV, against a bar of 0.40 and 1.71 for predicting no change", "least_change_taken_as_resolved": "0.8 eV"}}, "failed": {"a barrier's change between two metals on one substrate": "an error of 0.44 eV, against a bar of 0.40 and 0.38 for predicting no change", "work of separation": "an error in a change of 1.04 J/m², against a bar of 0.45 and 0.54 for predicting no change"}}, "known_limit": "Against measurements of liquid metals on crystals with a gap, this method's works of separation did worse than predicting no change. They are those of ideal, clean faces, and can be many times the measured ones, above all on diamond, SiC and nitrides. Where our DFT code holds a lanthanide's 4f shell in the core, it uses pslibrary's PAW files with an added f projector. That projector was set by agreement with VASP, so a repeat in VASP isn't wholly independent.", "warnings": ["The 4f electrons of Gd are held in the core, as for a trivalent atom, by pslibrary's PAW files with an added f projector that was set by agreement with VASP.", "Nothing tests how far the two crystals would react in time, or whether this interface could be grown. Other faces, endings or oxygen contents can give very different values."], "caution": "Some of these results are doubtful; see the notes after them.", "substrate": {"formula": "GdVO4", "space_group": "I4_1/amd", "lattice_lengths_A": [7.159, 7.159, 6.317], "face": "(100)", "cells_in_the_ending": 1, "outer_planes_before_relaxing": "O₂, Gd₂V₂O₄ at 1.3 Å, O₂ at 2.6 Å", "on_the_relaxed_bare_face": "each element's outermost atom lies at a depth of 0.0 Å for O, 1.2 Å for V and 1.3 Å for Gd", "hse06_gap_eV": 4.46, "r2scan_rvv10_gap_without_spin_orbit_coupling_eV": 3.31, "spin_orbit_coupling_included": true, "bare_ionisation_energy_eV": 8.59, "bare_electron_affinity_eV": 4.13}, "film": {"formula": "Fe", "space_group": "Im-3m", "lattice_lengths_A": [2.855, 2.855, 2.855], "face": "(110)", "cells_in_the_ending": 1, "outer_planes_before_relaxing": "Fe, Fe at 2.0 Å", "note": "The lattice lengths are the unstrained crystal's, and the bare levels the strained film's.", "bare_work_function_eV": 5.06}, "fit": "8 cells of Fe(110) on 1 of GdVO₄(100), with [3-31] along [001], in 45.2 Å² and 120 atoms; the film is strained by +2.4% and −4.2% in the plane and +1.0% along its normal", "values": {"electron_barrier_eV": 0.7, "hole_barrier_eV": 3.76, "work_of_separation_J_per_m2": 1.26, "shortest_distance_across_A": 1.91, "interface_dipole_eV": 0.24}, "standard_errors": {}, "definitions": {"electron_barrier_eV": "The substrate's conduction edge less the Fermi level.", "hole_barrier_eV": "The Fermi level less the substrate's valence edge.", "work_of_separation_J_per_m2": "The energy to part the interface into two relaxed slabs, with the film still strained.", "shortest_distance_across_A": "The shortest distance between an atom of the substrate and one of the film.", "interface_dipole_eV": "How far joining raises the film's levels against the substrate's, from where a common vacuum level puts them."}, "search": ["the learned potential PET-MAD, with D3's dispersion, relaxed 32 placings, and has a work of separation of 2.05 J/m² for this one", "GdVO₄ ends, before relaxing and in one cell of its face, in O₂, Gd₂V₂O₄ at 1.3 Å, O₂ at 2.6 Å", "the potential has no spin, and was given Y in place of Gd and Cr in place of Fe", "in the search, ferromagnetic Fe kept its bulk's structure throughout"], "other_endings": [], "bonding": "shortest distance across 1.91 Å (Fe–O, the film's atom first); contacts within 1.17 times their covalent radii and 0.7 Å of both atoms' shortest: Fe–O 13.3 per nm² at 1.91–2.16 Å, Fe–Gd 4.4 per nm² at 3.25–3.26 Å", "structure": {"cell_A": [[6.317, 0.0, 0.0], [0.0, 7.159, 0.0], [0.0, 0.0, 46.08]], "symbols": "O O Gd Gd V V O O O O O O O O Gd Gd V V O O O O O O O O Gd Gd V V O O O O O O O O Gd Gd V V O O O O O O O O Gd Gd V V O O O O O O O O Gd Gd V V O O O O O O Fe Fe Fe Fe Fe Fe Fe Fe Fe Fe Fe Fe Fe Fe Fe Fe Fe Fe Fe Fe Fe Fe Fe Fe Fe Fe Fe Fe Fe Fe Fe Fe Fe Fe Fe Fe Fe Fe Fe Fe Fe Fe Fe Fe Fe Fe Fe Fe", "substrate_atoms": 72, "positions_from_the_learned_potential_A": [[5.16, 3.58, 7.1], [5.9, 0.0, 7.1], [1.53, 7.16, 8.42], [3.21, 3.58, 8.42], [0.0, 3.58, 8.29], [4.74, 7.16, 8.29], [1.14, 2.27, 8.23], [3.6, 1.3, 8.23], [1.14, 4.88, 8.23], [3.6, 5.85, 8.23], [5.81, 7.15, 9.66], [5.25, 3.58, 9.66], [2.05, 7.15, 10.59], [2.69, 3.58, 10.59], [4.74, 3.58, 11.88], [6.31, 7.16, 11.88], [3.17, 7.16, 11.89], [1.57, 3.58, 11.89], [4.25, 5.84, 11.9], [0.48, 4.89, 11.9], [4.25, 1.31, 11.9], [0.49, 2.26, 11.9], [2.67, 3.58, 13.19], [2.07, 7.16, 13.19], [5.22, 3.58, 14.14], [5.83, 0.0, 14.14], [1.58, 0.0, 15.45], [3.16, 3.58, 15.45], [0.0, 3.58, 15.45], [4.74, 0.0, 15.45], [1.09, 2.26, 15.45], [3.65, 1.32, 15.45], [1.09, 4.9, 15.45], [3.65, 5.84, 15.45], [5.83, 0.0, 16.77], [5.22, 3.58, 16.77], [2.07, 0.0, 17.72], [2.67, 3.58, 17.72], [4.74, 3.58, 19.03], [0.0, 0.0, 19.03], [3.16, 0.0, 19.03], [1.58, 3.58, 19.03], [4.25, 5.84, 19.03], [0.49, 4.9, 19.03], [4.25, 1.32, 19.03], [0.49, 2.26, 19.03], [2.67, 3.58, 20.35], [2.07, 7.16, 20.35], [5.22, 3.58, 21.3], [5.83, 0.0, 21.3], [1.6, 0.02, 22.62], [3.14, 3.57, 22.61], [0.03, 3.56, 22.56], [4.72, 0.02, 22.56], [1.14, 2.28, 22.53], [3.6, 1.31, 22.53], [1.08, 4.91, 22.67], [3.65, 5.84, 22.69], [5.87, 0.19, 23.83], [5.2, 3.39, 23.83], [2.05, 0.26, 25.06], [2.68, 3.42, 25.05], [4.77, 3.68, 25.92], [6.27, 0.02, 25.92], [3.18, 7.14, 26.43], [1.54, 3.7, 26.43], [4.26, 5.93, 25.85], [0.47, 4.9, 25.84], [4.41, 1.25, 26.86], [0.32, 2.43, 26.86], [3.28, 3.83, 27.5], [1.45, 7.0, 27.5], [5.52, 1.84, 38.98], [5.13, 0.5, 36.94], [5.52, 1.84, 34.9], [5.13, 0.5, 32.86], [5.52, 1.84, 30.82], [5.13, 0.5, 28.78], [1.57, 2.73, 38.98], [1.18, 1.39, 36.94], [1.57, 2.73, 34.9], [1.18, 1.39, 32.86], [1.57, 2.73, 30.82], [1.18, 1.39, 28.78], [3.94, 3.63, 38.98], [3.55, 2.29, 36.94], [3.94, 3.63, 34.9], [3.55, 2.29, 32.86], [3.94, 3.63, 30.82], [3.55, 2.29, 28.78], [6.31, 4.52, 38.98], [5.92, 3.18, 36.94], [6.31, 4.52, 34.9], [5.92, 3.18, 32.86], [6.31, 4.52, 30.82], [5.92, 3.18, 28.78], [2.36, 5.42, 38.98], [1.97, 4.08, 36.94], [2.36, 5.42, 34.9], [1.97, 4.08, 32.86], [2.36, 5.42, 30.82], [1.97, 4.08, 28.78], [4.73, 6.31, 38.98], [4.34, 4.97, 36.94], [4.73, 6.31, 34.9], [4.34, 4.97, 32.86], [4.73, 6.31, 30.82], [4.34, 4.97, 28.78], [0.78, 0.05, 38.98], [0.39, 5.86, 36.94], [0.78, 0.05, 34.9], [0.39, 5.86, 32.86], [0.78, 0.05, 30.82], [0.39, 5.86, 28.78], [3.15, 0.94, 38.98], [2.76, 6.76, 36.94], [3.15, 0.94, 34.9], [2.76, 6.76, 32.86], [3.15, 0.94, 30.82], [2.76, 6.76, 28.78]], "relaxed_positions_A": [[5.16, 3.58, 7.1], [5.9, 0.0, 7.1], [1.53, 7.16, 8.42], [3.21, 3.58, 8.42], [0.0, 3.58, 8.29], [4.74, 7.16, 8.29], [1.14, 2.27, 8.23], [3.6, 1.3, 8.23], [1.14, 4.88, 8.23], [3.6, 5.85, 8.23], [5.81, 7.15, 9.66], [5.25, 3.58, 9.66], [2.05, 7.15, 10.59], [2.69, 3.58, 10.59], [4.74, 3.58, 11.88], [6.31, 7.16, 11.88], [3.17, 7.16, 11.89], [1.57, 3.58, 11.89], [4.25, 5.84, 11.9], [0.48, 4.89, 11.9], [4.25, 1.31, 11.9], [0.49, 2.26, 11.9], [2.67, 3.58, 13.19], [2.07, 7.16, 13.19], [5.22, 3.58, 14.14], [5.83, 0.0, 14.14], [1.58, 0.0, 15.45], [3.16, 3.58, 15.45], [0.0, 3.58, 15.45], [4.74, 0.0, 15.45], [1.09, 2.26, 15.45], [3.65, 1.32, 15.45], [1.09, 4.9, 15.45], [3.65, 5.84, 15.45], [5.83, 0.0, 16.77], [5.22, 3.58, 16.77], [2.07, 0.0, 17.72], [2.67, 3.58, 17.72], [4.74, 3.58, 19.03], [0.0, 0.0, 19.03], [3.16, 0.0, 19.03], [1.58, 3.58, 19.03], [4.25, 5.84, 19.03], [0.49, 4.9, 19.03], [4.25, 1.32, 19.03], [0.49, 2.26, 19.03], [2.67, 3.58, 20.35], [2.07, 7.16, 20.35], [5.22, 3.58, 21.3], [5.83, 0.0, 21.3], [1.6, 0.01, 22.67], [3.14, 3.58, 22.67], [0.01, 3.57, 22.58], [4.73, 0.01, 22.58], [1.11, 2.27, 22.57], [3.63, 1.31, 22.57], [1.08, 4.9, 22.66], [3.66, 5.84, 22.66], [5.84, 0.1, 23.87], [5.21, 3.48, 23.88], [2.03, 0.14, 25.01], [2.7, 3.51, 25.01], [4.78, 3.62, 26.06], [6.27, 0.04, 26.06], [3.14, 7.17, 26.38], [1.59, 3.65, 26.38], [4.25, 5.91, 26.02], [0.49, 4.9, 26.01], [4.23, 1.36, 26.44], [0.5, 2.29, 26.48], [3.08, 3.85, 27.58], [1.65, 6.97, 27.58], [5.52, 1.83, 39.19], [5.13, 0.49, 37.15], [5.52, 1.83, 35.11], [5.14, 0.49, 33.07], [5.53, 1.83, 31.04], [5.09, 0.45, 29.07], [1.58, 2.72, 39.19], [1.18, 1.38, 37.15], [1.58, 2.72, 35.11], [1.19, 1.38, 33.08], [1.56, 2.69, 31.05], [1.14, 1.37, 28.92], [3.95, 3.62, 39.19], [3.55, 2.28, 37.15], [3.95, 3.62, 35.11], [3.55, 2.28, 33.08], [3.94, 3.61, 31.02], [3.6, 2.29, 28.93], [6.31, 4.51, 39.19], [5.92, 3.17, 37.15], [6.31, 4.51, 35.11], [5.91, 3.17, 33.07], [6.32, 4.53, 31.03], [5.96, 3.2, 29.06], [2.37, 5.41, 39.19], [1.97, 4.07, 37.15], [2.37, 5.41, 35.11], [1.97, 4.06, 33.07], [2.37, 5.41, 31.07], [1.94, 4.04, 29.1], [4.74, 6.3, 39.19], [4.34, 4.96, 37.15], [4.74, 6.3, 35.11], [4.34, 4.96, 33.07], [4.73, 6.29, 31.03], [4.33, 4.99, 28.91], [0.79, 0.04, 39.19], [0.39, 5.86, 37.15], [0.79, 0.04, 35.11], [0.39, 5.86, 33.07], [0.8, 0.05, 31.02], [0.4, 5.82, 28.91], [3.16, 0.93, 39.19], [2.76, 6.75, 37.15], [3.16, 0.93, 35.11], [2.76, 6.75, 33.07], [3.18, 0.96, 31.05], [2.8, 6.78, 29.09]], "largest_force_eV_per_A": 0.27}, "notes_on_the_results": {"warnings": ["Relaxation hadn't settled in the joined cell (0.27 eV/Å)."]}, "run_times": ["structure search with the learned potential PET-MAD and D3 (120 atoms): 242 s on 16 vCPUs (AMD EPYC).", "r²SCAN+rVV10 potentials and edges of a bulk crystal in our DFT code (12 atoms): 6 s on 16 vCPUs (AMD EPYC).", "HSE06 band edges of a bulk crystal in our DFT code (12 atoms): 31 s on 16 vCPUs (AMD EPYC).", "r²SCAN+rVV10 relaxation of a slab in our DFT code, 4 runs (72 to 120 atoms): 257 to 4,964 s each on 16 vCPUs (AMD EPYC).", "r²SCAN+rVV10 single point of a slab in our DFT code (120 atoms): 3,579 s on 60 vCPUs (AMD EPYC).", "r²SCAN+rVV10 single point of a slab in our DFT code (72 atoms): 215 s on 16 vCPUs (AMD EPYC).", "r²SCAN+rVV10 relaxation of a slab in our DFT code (48 atoms): 118 s on 16 vCPUs (AMD EPYC).", "r²SCAN+rVV10 single point of a slab in our DFT code (48 atoms): 815 s on 16 vCPUs (Intel Xeon)."]}